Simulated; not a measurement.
{"formula": "NiRh6Al5", "space_group": "Cmmm", "property": "plasma frequency and Fermi velocity", "method": {"name": "r²SCAN", "program": "The DFT code and BoltzTraP2 26.3.1", "known_error": "In our tests on 28 metals, its plasma frequencies missed the measured ones by 13% in the median and were mostly too high, most of all in the magnets Fe and FeSn, at 1.7 and 2.6 times the measured."}, "notes": ["BoltzTraP2 interpolated the bands from 2032 irreducible k-points. The sums over the Fermi surface are at 300 K, without spin–orbit coupling. The plasma frequency is Drude's, unscreened. All electrons are taken to have one mean free path λ, which isn't calculated. Correlations that make electrons heavier are left out.", "These are the figures of the magnetic order that is given, and can change much with that order.", "The remaining notes are on the crystal's structure and ground state.", "r²SCAN can give a metal moments that are too large, or that the real one lacks, and can choose the wrong order."], "values": {"plasma_frequency_eV": 2.49, "rms_fermi_velocity_1e5_m_per_s": 3.74, "resistivity_times_mean_free_path_1e-16_ohm_m2": 34.9, "lowest_plasma_frequency_eV": 1.8, "highest_plasma_frequency_eV": 3.38, "resistivity_times_mean_free_path_along_best_axis_1e-16_ohm_m2": 21.0, "resistivity_times_mean_free_path_along_worst_axis_1e-16_ohm_m2": 56.0}, "structure": {"cell": {"a": 4.206, "b": 12.586, "c": 5.929}, "sites": [["Ni", "2a", 0, 0, 0], ["Rh", "4l", 0, 0.5, 0.2516], ["Rh", "8n", 0, 0.1677, 0.2506], ["Al", "2d", 0, 0, 0.5], ["Al", "4i", 0, 0.3362, 0], ["Al", "4j", 0, 0.3332, 0.5]], "relaxed_in": "r²SCAN", "starting_structure": "a guess, made by putting other elements into another crystal's structure, and relaxing or resizing it with learned potentials"}, "ground_state": {"method": "r²SCAN", "program": "dft", "energy_above_hull_meV_per_atom": 0, "magnetic_order": "antiferromagnetic"}, "notes_on_the_results": {"notes": ["The plasma frequency is 3.38 eV along a, 2.00 along c and 1.80 along b, with a root mean square of 2.49. On their own k-mesh, these sums have 0.22 states per eV and atom at the Fermi level.", "The resistivity times λ is 21.0 × 10⁻¹⁶ Ω m² along a, 49.1 along c and 56.0 along b, with a harmonic mean of 34.9."]}, "run_times": {"this_property": ["r²SCAN single point with band energies, 22 runs (24 atoms, 270 k-points, spin-polarised): from 48 s to 1.9 min (both of those: bands at 160 k-points) on 16 vCPUs (AMD EPYC), summing to 30 min.", "BoltzTraP2, band interpolation and Boltzmann transport, 5 runs (24 atoms, 20 bands): from 6 s (56 irreducible k-points) to 32 s (2,032 irreducible k-points) on 4 vCPUs (AMD EPYC), summing to 65 s.", "Together these used 8.0 vCPU-hours."]}}